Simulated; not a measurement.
{"formula": "Mg5WRh6", "space_group": "Immm", "property": "orbital make-up of the electronic states", "method": {"name": "r²SCAN, with Löwdin's projections of the states", "program": "our DFT code", "known_error": "In our tests on 61 crystals, our DFT code and VASP agreed within 0.05 eV on a centre and 1 point on a share nine times in ten, but another choice of orbitals often changes a share by 10 to 60% of itself, and typically moves a centre by 0.1 eV, or by 0.3 for an early metal's d and 0.7 for a metal's p."}, "notes": ["Our DFT code projects the states on free atoms' orbitals, made orthogonal by Löwdin's method, and our own script averages over energy, so counts and shares are approximate.", "A shell's centre is the mean energy of the middle 80% of its filled states, over all its element's atoms, and its marks are the means around their 10% and 90% points. Its count includes its share of the bonds, so a formally empty shell has one too.", "Energies are from the Fermi level, and states are counted down to −12 eV, or −17 for W 5d. A shell may have gaps between its marks, so its centre is a mean and needn't be a level. Weight in a distant band can pull a mark far out, and the centre too.", "Densities of states are of both spins, and are converged to about 5%, except beside narrow peaks and in dips. Those at the Fermi level are averaged over about 0.1 eV, so beside a steep edge they take in its tail.", "The rest of the states lies in shells that aren't named, such as most elements' outer s, or in no orbital, as between the atoms. Most metals' empty p shells aren't projected on, so their neighbours' counts and shares take in part of that weight.", "These states are calculated without spin–orbit coupling, which would split W 5d."], "values": {"filled_shells": {"W 5d": {"electrons_per_atom": 4.7, "centre_eV": -3.79, "lower_mark_eV": -5.0, "upper_mark_eV": -1.2}, "Rh 4d": {"electrons_per_atom": 8.7, "centre_eV": -2.43, "lower_mark_eV": -4.3, "upper_mark_eV": -1.0}}, "states_at_the_fermi_level_per_eV_per_atom": 0.35, "mean_states_per_eV_per_atom_in_ranges_from_the_fermi_level": {"−1.5 to 0 eV": 0.87, "−0.3 to 0 eV": 0.41, "0 to 0.3 eV": 0.26, "0 to 1.5 eV": 0.48}, "shares_at_the_fermi_level_percent": {"Rh 4d": 58, "W 5d": 10, "the rest": 32}, "states_at_the_fermi_level_per_eV_per_atom_of_its_element": {"W 5d": 0.43, "Rh 4d": 0.4}}, "structure": {"cell": {"a": 4.375, "b": 6.196, "c": 13.064}, "sites": [["Mg", "2a", 0, 0, 0], ["Mg", "4i", 0, 0, 0.3283], ["Mg", "4j", 0.5, 0, 0.1665], ["W", "2d", 0.5, 0, 0.5], ["Rh", "4h", 0, 0.2375, 0.5], ["Rh", "8l", 0, 0.2575, 0.1604]], "relaxed_in": "r²SCAN", "starting_structure": "a guess, made by putting other elements into another crystal's structure, and relaxing or resizing it with learned potentials"}, "ground_state": {"method": "r²SCAN", "program": "our DFT code", "energy_above_hull_meV_per_atom": 0, "magnetic_order": "none"}, "notes_on_the_results": {"notes": ["Within 1.5 eV of the Fermi level the density of states, per eV and atom and averaged over about 0.1 eV, is highest (1.77) at the lower end of that range. Within 1.5 eV of the Fermi level it is lowest (0.23) at +0.25 eV."]}, "run_times": {"this_property": ["Our DFT code, r²SCAN single point with density of states (12 atoms, 9×9×9 k-mesh, 16×16×16 k-mesh for the density of states): 93 s on 16 vCPUs (Intel Xeon)."]}}